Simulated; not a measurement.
{"formula": "Y5Sn3Ge", "space_group": "P6_3/mcm", "property": "orbital make-up of the electronic states", "method": {"name": "r²SCAN, with Löwdin's projections of the states", "program": "our DFT code", "known_error": "In our tests on 61 crystals, our DFT code and VASP agreed within 0.05 eV on a centre and 1 point on a share nine times in ten, but another choice of orbitals often changes a share by 10 to 60% of itself, and typically moves a centre by 0.1 eV, or by 0.3 for an early metal's d and 0.7 for a metal's p."}, "notes": ["Our DFT code projects the states on free atoms' orbitals, made orthogonal by Löwdin's method, and our own script averages over energy, so counts and shares are approximate.", "A shell's centre is the mean energy of the middle 80% of its filled states, over all its element's atoms, and its marks are the means around their 10% and 90% points. Its count includes its share of the bonds, so a formally empty shell has one too.", "Energies are from the Fermi level, and states are counted down to −17 eV. A shell may have gaps between its marks, so its centre is a mean and needn't be a level. Weight in a distant band can pull a mark far out, and the centre too.", "Densities of states are of both spins, and are converged to about 5%, except beside narrow peaks and in dips. Those at the Fermi level are averaged over about 0.1 eV, so beside a steep edge they take in its tail.", "The rest of the states lies in shells that aren't named, such as most elements' outer s, or in no orbital, as between the atoms. Most metals' empty p shells aren't projected on, so their neighbours' counts and shares take in part of that weight.", "The d shell of Y is wide enough to take in part of the neighbours' states, so its weight in the filled states and at the Fermi level can be too high.", "These states are calculated without spin–orbit coupling, which would split Sn 5p."], "structure": {"cell": {"a": 9.201, "c": 6.567}, "sites": [["Y", "4d", "1/3", "2/3", 0], ["Y", "6g", 0.2525, 0, 0.25], ["Sn", "6g", 0.6055, 0, 0.25], ["Ge", "2b", 0, 0, 0]], "relaxed_in": "r²SCAN", "starting_structure": "a guess, made by putting other elements into another crystal's structure, and relaxing or resizing it with learned potentials"}, "values": {"filled_shells": {"Y 4d": {"electrons_per_atom": 2.0, "centre_eV": -1.84, "lower_mark_eV": -6.2, "upper_mark_eV": -0.3}, "Sn 5s": {"electrons_per_atom": 1.4, "centre_eV": -7.24, "lower_mark_eV": -8.0, "upper_mark_eV": -5.4}, "Sn 5p": {"electrons_per_atom": 3.1, "centre_eV": -1.91, "lower_mark_eV": -3.4, "upper_mark_eV": -0.6}, "Ge 4s": {"electrons_per_atom": 1.4, "centre_eV": -8.2, "lower_mark_eV": -9.2, "upper_mark_eV": -6.2}, "Ge 4p": {"electrons_per_atom": 2.9, "centre_eV": -1.96, "lower_mark_eV": -3.9, "upper_mark_eV": -0.5}}, "states_at_the_fermi_level_per_eV_per_atom": 0.49, "mean_states_per_eV_per_atom_in_ranges_from_the_fermi_level": {"−1.5 to 0 eV": 0.69, "−0.3 to 0 eV": 0.73, "0 to 0.3 eV": 0.43, "0 to 1.5 eV": 0.53}, "shares_at_the_fermi_level_percent": {"Y 4d": 69, "Sn 5p": 17, "Ge 4p": 8, "Sn 5s": 1, "the rest": 5}, "states_at_the_fermi_level_per_eV_per_atom_of_its_element": {"Y 4d": 0.6, "Sn 5s": 0.009, "Sn 5p": 0.25, "Ge 4s": 0.01, "Ge 4p": 0.37}}, "ground_state": {"method": "r²SCAN", "program": "our DFT code", "energy_above_hull_meV_per_atom": 13, "magnetic_order": "none"}, "notes_on_the_results": {"notes": ["Within 1.5 eV of the Fermi level the density of states, per eV and atom and averaged over about 0.1 eV, is highest (1.26) at the lower end of that range. Within 1.5 eV of the Fermi level it is lowest (0.27) at +1.40 eV."]}, "run_times": {"this_property": ["Our DFT code, r²SCAN single point with density of states (18 atoms, 150 k-points, 810-point k-mesh for the density of states): 36 s on 16 vCPUs (AMD EPYC)."]}}